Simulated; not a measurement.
{"property": "how strain changes a point defect's energies", "host": "monoclinic HfO2", "formula": "HfO2", "defect": "As on a site of O", "symbol": "As_O", "method": "Plane-wave PAW DFT, in a supercell of 144 sites with one k-point away from Γ, Gaussian smearing of 0.01 eV and no symmetry, at 0 K and without vibrations, dispersion or spin–orbit coupling. Each charge starts from its own lowest site, structure and spin, which a search of many sites, rebonded shapes and random moves had found in r²SCAN and HSE06, without strain. HSE06 relaxed the atoms to 0.005 eV/Å without strain, and to 0.01 at each strain of the series. DD-r²SCAN and r²SCAN each moved the atoms again, without strain. Each method has its own lattice and elastic constants, and its cutoff's middle is 510 eV in HSE06, 570 eV in DD-r²SCAN and 570 eV in r²SCAN. DD-r²SCAN is a dielectric-dependent global hybrid on r²SCAN, whose 22.0% of exact exchange is the inverse of r²SCAN's optical permittivity. Each relaxed cell was searched for lower electronic states. A strained one starts from the unstrained structure and magnetic order, so another form may come lower under strain. Dipoles come from the stress less the perfect supercell's, averaged over the defect's own symmetry. Charged formation energies have Kumagai and Oba's correction, with r²SCAN's static permittivity and its slope in the strain. Their dipoles take the band edge's own slope, in place of the program's estimated offset.", "known_error": "Against measurements, and as a share of their mean size, HSE06 missed the volumes of 12 dopants in Si, Ge, GaAs and diamond by 20% on average, the pressure shifts of 16 levels in Si, Ge, GaAs and InP by 19%, and the traceless dipoles of 6 defects in Si and diamond by 26%, with every clear sign right. Most of those levels' shifts are largely the band's own. No other host was checked, and so no oxide or nitride.", "definitions": "Strain and stress are positive in tension. The conventional cell's a lies along x and its b in the plane of x and y, and tensors are listed as xx, yy, zz, yz, xz and xy. The elastic dipole is minus the formation energy's slope in the strain, with the atoms' chemical potentials fixed. The relaxation volume is that energy's slope in the pressure, where 1 Å³ is 6.24 meV/GPa. It's the crystal's change of volume at a fixed number of sites. An atom's listed neighbours are only its nearest, and may leave out bonds that are over about a tenth longer. A charged defect's values depend on where its electrons go, and have the Fermi level tied to the valence band's top unless they name the conduction band. Where a strain splits either edge, dipoles and slopes take its mean, while the series takes the highest valence state and the lowest conduction one. Under biaxial strain the crystal is a film on the named plane with a free face, and under uniaxial stress a bar along the named direction with free sides, both by linear elasticity. The values hold only for the printed form and its copies under the host's symmetry. Any form on an unlike site or along an unlike bond wasn't strained, though it can lie close in energy and have slopes of the other sign.", "notes": ["By the search it can also take the charge +3, +5 and +7, at which it wasn't strained."], "host_crystal": {"space_group": "P2_1/c", "a_b_c_Å": {"HSE06": [5.127, 5.174, 5.302], "DD-r²SCAN": [5.102, 5.164, 5.274], "r²SCAN": [5.113, 5.182, 5.295]}, "β_in_HSE06_degrees": 99.6, "volume_per_atom_Å3": {"HSE06": 11.56, "DD-r²SCAN": 11.42, "r²SCAN": 11.53}, "bulk_modulus_GPa": {"HSE06": 209, "DD-r²SCAN": 202, "r²SCAN": 195}, "elastic_constants_in_HSE06_GPa": {"C11": 358, "C12": 180, "C13": 107, "C15": 45, "C22": 421, "C23": 174, "C25": -9, "C33": 305, "C35": 2, "C44": 97, "C46": -11, "C55": 101, "C66": 141}, "band_gap_eV": {"HSE06": 5.72, "DD-r²SCAN": 6.59, "r²SCAN": 4.59}, "gap_under_pressure_meV_per_GPa": {"HSE06": 0.4, "DD-r²SCAN": 7.8, "r²SCAN": 5.4}, "dipole_to_add_per_unit_charge_for_the_conduction_band_in_HSE06_eV": [0.9, 1.7, -2.1, 0.0, -2.7, 0.0]}, "states": [{"charge": 1, "net_spin_μB": 0, "structure_in_HSE06": {"point_group_within_0.1_Å": "1", "in_words": "One As lies between the sites, with 1 O at 1.96 Å and 3 Hf at 2.51 to 2.60 Å. A site of O, which in the perfect crystal has 3 neighbours at a mean 2.08 Å, is empty, with 3 Hf at 2.20 to 2.36 Å from its middle. The host's other largest moves are Hf by 0.33 Å and O by 0.32 Å.", "nearest_atoms_Å": ["As -0.11 0.27 0.61", "O -0.32 -1.15 1.94", "Hf -0.67 0.43 -2.54", "Hf -1.27 -1.97 0.13", "Hf 2.15 0.88 -0.30", "O 0.80 2.56 0.27", "Hf -1.57 0.48 2.76"]}, "Bader_charges_and_volumes_in_HSE06": "As -0.37 e and 19.5 Å³; the perfect host's Hf +2.77 e and 9.8 Å³; the perfect host's O -1.39 e and 12.5 Å³", "elastic_dipole_eV": {"HSE06": [15.5, 21.1, 6.5, 1.9, 1.0, 2.8], "DD-r²SCAN": [15.8, 21.8, 6.2, 2.2, 1.4, 3.1], "r²SCAN": [15.4, 21.0, 6.2, 2.0, 1.2, 2.8]}, "relaxation_volume_Å3": {"HSE06": 9.0, "DD-r²SCAN": 8.5, "r²SCAN": 8.8}, "relaxation_volume_with_the_Fermi_level_at_the_conduction_band_Å3": {"HSE06": 9.1, "DD-r²SCAN": 9.7, "r²SCAN": 9.7}, "slopes_of_the_formation_energy": {"meV_per_%_of_biaxial_strain": {"(0 0 1)": {"HSE06": -302, "DD-r²SCAN": -313, "r²SCAN": -301}}, "meV_per_%_of_strain_under_uniaxial_stress": {"[1 0 0]": {"HSE06": -61, "DD-r²SCAN": -59, "r²SCAN": -60}}}}, {"charge": -1, "net_spin_μB": 0, "structure_in_HSE06": {"point_group_within_0.1_Å": "1", "in_words": "One As has 2 Hf at 2.44 to 2.45 Å, 1 Hf at 2.64 Å, 6 O at 2.73 to 2.94 Å, 1 Hf at 2.83 Å and 1 Hf at 3.07 Å, and lies 0.95 Å from a site of O, which in the perfect crystal has 3 neighbours at a mean 2.08 Å. The host's other largest moves are O by 0.55 Å, O by 0.50 Å and Hf by 0.31 Å.", "nearest_atoms_Å": ["As 0.00 0.00 0.00", "Hf 2.31 0.68 -0.41", "Hf -1.03 -2.22 0.10", "Hf -0.39 0.22 -2.60", "O 1.18 2.45 0.16", "Hf -1.24 0.12 2.54", "O -1.57 1.83 -1.50", "O -2.02 -1.02 -1.67", "O -2.00 1.67 1.21", "O -0.34 -1.69 2.22", "O -2.58 -0.97 1.02", "Hf -2.99 0.56 -0.44"]}, "Bader_charges_and_volumes_in_HSE06": "As -1.35 e and 22.6 Å³", "elastic_dipole_eV": {"HSE06": [17.9, 23.9, 0.1, -3.5, 3.8, 8.5], "DD-r²SCAN": [18.9, 23.9, 1.2, -3.5, 3.9, 8.8], "r²SCAN": [17.9, 23.7, 1.4, -3.2, 3.6, 8.4]}, "relaxation_volume_Å3": {"HSE06": 7.3, "DD-r²SCAN": 7.0, "r²SCAN": 7.3}, "relaxation_volume_with_the_Fermi_level_at_the_conduction_band_Å3": {"HSE06": 7.3, "DD-r²SCAN": 5.8, "r²SCAN": 6.4}, "slopes_of_the_formation_energy": {"meV_per_%_of_biaxial_strain": {"(0 0 1)": {"HSE06": -405, "DD-r²SCAN": -406, "r²SCAN": -393}}, "meV_per_%_of_strain_under_uniaxial_stress": {"[1 0 0]": {"HSE06": -69, "DD-r²SCAN": -72, "r²SCAN": -66}}}}], "levels": [{"transition": "(+1/-1)", "above_the_valence_band_eV": {"HSE06": 3.56, "DD-r²SCAN": 3.95, "r²SCAN": 2.74}, "growth_of_its_distance_from_the_valence_band_meV_per_GPa": {"HSE06": -5, "DD-r²SCAN": -5, "r²SCAN": -5}, "growth_of_its_distance_from_the_conduction_band_meV_per_GPa": {"HSE06": 6, "DD-r²SCAN": 12, "r²SCAN": 10}}], "agreement_of_the_methods": "Each of the defect's volumes and slopes has 3 methods. Of the 10 that aren't close to zero, they agree on every sign, and their range is a median 6% of the largest size. They agree on the order of the charges' volumes.", "series_in_HSE06": {"hydrostatic_pressure": {"volume_change_%": [-1.5, 0.0, 1.5], "pressure_GPa": [3.05, 0.0, -3.16], "band_gap_eV": [5.732, 5.718, 5.723], "charge_+1": {"change_in_formation_energy_meV": [170, 0, -184], "the_same_at_the_conduction_band_meV": [183, 0, -179], "mean_distance_from_As_to_its_1_nearest_O_Å": [1.962, 1.957, 1.954]}, "charge_-1": {"change_in_formation_energy_meV": [145, 0, -147], "mean_distance_from_As_to_its_3_nearest_Hf_Å": [2.506, 2.511, 2.515]}, "(+1/-1)_above_the_valence_band_eV": [3.544, 3.556, 3.575]}, "biaxial_strain_on_(0 0 1)": {"strain_%": [-2.0, -1.0, 0.0, 1.0, 2.0], "stress_GPa": [-8.91, -4.41, 0.0, 4.24, 8.28], "volume_change_per_unit_strain": 1.08, "band_gap_eV": [5.882, 5.782, 5.718, 5.67, 5.63], "rise_of_the_valence_top_beyond_its_mean_slope_meV": [-37, -8, 0, -7, -28], "charge_+1": {"change_in_formation_energy_meV": [598, 300, 0, -305, -614], "the_same_at_the_conduction_band_meV": [762, 364, 0, -353, -702], "mean_distance_from_As_to_its_1_nearest_O_Å": [1.953, 1.955, 1.957, 1.959, 1.959]}, "charge_-1": {"change_in_formation_energy_meV": [839, 410, 0, -396, -779], "mean_distance_from_As_to_its_3_nearest_Hf_Å": [2.524, 2.514, 2.511, 2.513, 2.518]}, "(+1/-1)_above_the_valence_band_eV": [3.676, 3.611, 3.556, 3.51, 3.473]}, "uniaxial_stress_along_[1 0 0]": {"strain_%": [-1.0, 0.0, 1.0], "stress_GPa": [-2.48, 0.0, 2.59], "volume_change_per_unit_strain": 0.49, "band_gap_eV": [5.737, 5.718, 5.7], "charge_+1": {"change_in_formation_energy_meV": [57, 0, -65], "the_same_at_the_conduction_band_meV": [76, 0, -83], "mean_distance_from_As_to_its_1_nearest_O_Å": [1.958, 1.957, 1.959]}, "charge_-1": {"change_in_formation_energy_meV": [63, 0, -77], "mean_distance_from_As_to_its_3_nearest_Hf_Å": [2.507, 2.511, 2.516]}, "(+1/-1)_above_the_valence_band_eV": [3.559, 3.556, 3.55]}}, "run_times": ["HSE06 relaxation and search for lower states of the perfect supercell, in the DFT code (144 atoms): 42 s on one H200.", "HSE06 relaxation and search for lower states, in the DFT code (144 atoms): 45 s on one H100.", "HSE06 relaxations and searches for lower states under strain of the perfect supercell, in the DFT code, 2 runs (144 atoms): 76 to 92 s each on one H200.", "HSE06 relaxations and searches for lower states under strain of the perfect supercell, in the DFT code (144 atoms): 138 s on one H100.", "HSE06 relaxations and searches for lower states under strain, in the DFT code, 2 runs (144 atoms): 294 to 336 s each on one H100.", "HSE06 relaxation and search for lower states, in the DFT code (144 atoms): 42 s on one H200.", "DD-r²SCAN relaxation and search for lower states of the perfect supercell, in the DFT code (144 atoms): 56 s on one H200.", "DD-r²SCAN relaxation and search for lower states, in the DFT code (144 atoms): 65 s on one H200.", "DD-r²SCAN relaxation and search for lower states, in the DFT code (144 atoms): 59 s on one H100.", "r²SCAN relaxation and search for lower states of the perfect supercell, in the DFT code (144 atoms): 178 s on 16 vCPUs (AMD EPYC).", "r²SCAN relaxation and search for lower states, in the DFT code, 2 runs (144 atoms): 191 to 204 s each on 16 vCPUs (AMD EPYC)."]}